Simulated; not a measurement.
{"material": "P6₃/mmc InGaO₃(10-10) on R3m ZrCl₂(0001)", "family": "junctions of semiconductors and insulators", "design": {"substrate": "ZrCl2", "film": "InGaO3", "fit": 1}, "method": "One abrupt interface between two stoichiometric slabs in vacuum, at 0 K, with the film strained to the substrate. Indices are on the axes of each space group's standard setting. Each crystal was relaxed beforehand in r²SCAN+rVV10 in VASP. The learned potential PET-MAD ranked its faces and endings, and with D3 chose the arrangement, and but for magnetic metals and some other magnets set the film's thinning and inner displacements and each slab's far face, which DFT holds as they are. r²SCAN+rVV10 in our DFT code (PAW, 480 eV, dipole correction) relaxed up to 6 Å on each side of the interface, and the same atoms of each slab alone, for up to three pairs of endings. The values are those of the pair with the highest work of separation less the cost of its two cuts, which is the potential's less what the bare slabs gain in DFT. Band edges are those of the unstrained bulk crystals in HSE06, plus any spin–orbit shift from r²SCAN in VASP, lined up by the atoms' potentials in each slab's middle, and followed to the interface along any field there.", "check_against_measurements": {"summary": "The valence offsets were compared with published measurements on 103 pairs, whatever face was measured, and the conduction offsets on 40, many of them derived from measured gaps. They were 0.91 and 0.93 eV off (root mean square). Half of the valence offsets were within 0.38 eV, but 19 missed by over 1 eV, and the worst by 3.9 eV. Sorted afterwards, those with a face that is said to be made neutral by a partly filled plane, or with a warning of a field, did no better than predicting no change, and those with a gap of over 6 eV were about 1.2 eV off. The work and the dipole are unchecked. About a fifth of the library was added after this comparison: most of its magnets, ordered alloys and semimetals, every crystal of over 24 atoms, and those with Pr, Nd or a noble gas.", "properties": {"valence offset": {"bar": "missed, with a mean error in a change of 0.92 eV, against a bar of 0.35 and 1.76 for predicting no change", "least_change_taken_as_resolved": "0.95 eV"}, "conduction offset": {"bar": "missed, with a mean error in a change of 0.70 eV, against a bar of 0.35 and 1.42 for predicting no change", "least_change_taken_as_resolved": "0.95 eV"}}}, "known_limit": "Our DFT code often warns that a k-mesh, which is shifted off Γ, lacks the crystal's symmetry. For 107 bulk crystals with that warning, the HSE06 gaps were within 0.1 eV of VASP's. Its effect on the slabs is untested.", "warnings": ["Nothing tests how far the two crystals would react in time, or whether this interface could be grown. Other faces, endings or oxygen contents can give very different values."], "substrate": {"formula": "ZrCl2", "space_group": "R3m", "lattice_lengths_A": [3.389, 3.389, 19.423], "face": "(0001)", "cells_in_the_ending": 1, "outer_planes_before_relaxing": "Cl, Zr at 1.7 Å", "on_the_relaxed_bare_face": "each element's outermost atom lies at a depth of 0.0 Å for Cl and 1.7 Å for Zr", "hse06_gap_eV": 1.37, "r2scan_rvv10_gap_without_spin_orbit_coupling_eV": 1.02, "spin_orbit_coupling_included": true, "bare_ionisation_energy_eV": 4.36, "bare_electron_affinity_eV": 2.99}, "film": {"formula": "InGaO3", "space_group": "P6_3/mmc", "lattice_lengths_A": [3.322, 3.322, 12.027], "face": "(10-10)", "cells_in_the_ending": 1, "outer_planes_before_relaxing": "GaO₂, In₂O₂ at 1.0 Å, GaO₂ at 1.9 Å, GaO₂ at 2.9 Å", "on_the_relaxed_bare_face": "each element's outermost atom lies at a depth of 0.0 Å for O, 0.3 Å for Ga and 1.0 Å for In", "note": "The lattice lengths are the unstrained crystal's, and the bare levels the strained film's.", "hse06_gap_eV": 3.3, "r2scan_rvv10_gap_without_spin_orbit_coupling_eV": 2.19, "spin_orbit_coupling_included": true, "bare_ionisation_energy_eV": 7.41, "bare_electron_affinity_eV": 4.12}, "fit": "1 cell of InGaO₃(10-10) on 4 of ZrCl₂(0001), with [1-210] along [1-210], in 39.8 Å² and 118 atoms; the film is strained by +2.0% and −2.4% in the plane and +0.3% along its normal", "values": {"valence_offset_eV": -2.5, "conduction_offset_eV": -0.58, "work_of_separation_J_per_m2": 0.31, "shortest_distance_across_A": 2.96, "interface_dipole_eV": 0.55, "alignment": "staggered (type II), with the lower conduction edge in InGaO₃ and the higher valence edge in ZrCl₂"}, "standard_errors": {}, "definitions": {"valence_offset_eV": "The film's valence edge less the substrate's.", "conduction_offset_eV": "The film's conduction edge less the substrate's.", "work_of_separation_J_per_m2": "The energy to part the interface into two relaxed slabs, with the film still strained.", "shortest_distance_across_A": "The shortest distance between an atom of the substrate and one of the film.", "interface_dipole_eV": "How far joining raises the film's levels against the substrate's, from where a common vacuum level puts them."}, "search": ["the learned potential PET-MAD, with D3's dispersion, relaxed 32 placings, and has a work of separation of 0.29 J/m² for this one", "ZrCl₂ ends, before relaxing and in one cell of its face, in Cl, Zr at 1.7 Å", "InGaO₃ ends, before relaxing and in one cell of its face, in GaO₂, In₂O₂ at 1.0 Å, GaO₂ at 1.9 Å, GaO₂ at 2.9 Å"], "other_endings": [], "bonding": "shortest distance across 2.96 Å (Ga–Cl, the film's atom first); contacts within 1.17 times their covalent radii and 0.7 Å of both atoms' shortest: none", "structure": {"cell_A": [[3.389, 0.0, 0.0], [0.0, 11.739, 0.0], [0.0, 0.0, 60.48]], "symbols": "Cl Zr Cl Cl Zr Cl Cl Zr Cl Cl Zr Cl Cl Zr Cl Cl Zr Cl Cl Zr Cl Cl Zr Cl Cl Zr Cl Cl Zr Cl Cl Zr Cl Cl Zr Cl Cl Zr Cl Cl Zr Cl Cl Zr Cl Cl Zr Cl Ga O O In In O O Ga O O Ga O O In In O O Ga O O Ga O O In In O O Ga O O Ga O O In In O O Ga O O Ga O O In In O O Ga O O Ga O O In In O O Ga O O Ga O O In In O O Ga O O", "substrate_atoms": 48, "positions_from_the_learned_potential_A": [[1.69, 0.98, 7.8], [1.69, 2.93, 9.52], [1.69, 0.98, 11.23], [1.69, 2.93, 14.26], [3.39, 1.96, 15.97], [0.0, 0.0, 17.69], [3.39, 1.96, 20.73], [1.69, 0.98, 22.45], [0.0, 1.96, 24.16], [1.68, 1.0, 27.17], [1.67, 2.96, 28.9], [1.68, 1.0, 30.59], [0.0, 3.91, 7.8], [3.39, 5.87, 9.52], [0.0, 3.91, 11.23], [3.39, 5.87, 14.26], [1.69, 4.89, 15.97], [1.69, 2.93, 17.69], [1.69, 4.89, 20.73], [3.39, 3.91, 22.45], [1.69, 4.89, 24.16], [3.37, 3.94, 27.18], [3.37, 5.89, 28.93], [3.37, 3.93, 30.61], [1.69, 6.85, 7.8], [1.69, 8.8, 9.52], [1.69, 6.85, 11.23], [1.69, 8.8, 14.26], [3.39, 7.83, 15.97], [0.0, 5.87, 17.69], [3.39, 7.83, 20.73], [1.69, 6.85, 22.45], [0.0, 7.83, 24.16], [1.68, 6.87, 27.21], [1.67, 8.83, 28.92], [1.67, 6.87, 30.65], [0.0, 9.78, 7.8], [3.39, 0.0, 9.52], [0.0, 9.78, 11.23], [3.39, 11.74, 14.26], [1.69, 10.76, 15.97], [1.69, 8.8, 17.69], [1.69, 10.76, 20.73], [3.39, 9.78, 22.45], [1.69, 10.76, 24.16], [3.37, 9.79, 27.19], [3.37, 0.01, 28.89], [3.37, 9.81, 30.63], [1.6, 7.04, 52.32], [1.6, 8.85, 52.68], [1.6, 5.22, 52.66], [3.29, 9.81, 51.64], [3.29, 4.24, 51.63], [3.29, 1.2, 51.52], [3.29, 7.06, 51.47], [1.6, 1.17, 50.78], [1.6, 10.86, 50.81], [1.6, 3.23, 50.78], [3.29, 7.05, 49.56], [3.29, 8.96, 49.63], [3.29, 5.13, 49.63], [1.6, 10.04, 48.76], [1.6, 4.06, 48.76], [1.6, 1.17, 48.79], [1.6, 7.05, 48.72], [3.29, 1.18, 47.82], [3.29, 11.0, 47.79], [3.29, 3.09, 47.8], [1.6, 7.05, 46.83], [1.59, 8.98, 46.82], [1.59, 5.12, 46.82], [3.29, 9.98, 45.86], [3.29, 4.12, 45.87], [3.29, 1.18, 45.85], [3.29, 7.05, 45.88], [1.59, 1.18, 44.9], [1.59, 10.98, 44.91], [1.6, 3.11, 44.91], [3.29, 7.05, 43.95], [3.29, 8.98, 43.93], [3.29, 5.12, 43.94], [1.59, 9.98, 42.98], [1.59, 4.12, 42.98], [1.59, 1.18, 42.96], [1.6, 7.05, 43.0], [3.29, 1.18, 42.01], [3.29, 10.98, 42.02], [3.29, 3.11, 42.02], [1.6, 7.05, 41.06], [1.59, 8.98, 41.05], [1.59, 5.12, 41.05], [3.29, 9.98, 40.09], [3.29, 4.12, 40.1], [3.29, 1.18, 40.08], [3.29, 7.05, 40.11], [1.59, 1.18, 39.12], [1.59, 10.98, 39.13], [1.6, 3.11, 39.14], [3.29, 7.04, 38.13], [3.29, 8.95, 38.15], [3.29, 5.12, 38.17], [1.6, 9.97, 37.23], [1.6, 4.2, 37.19], [1.6, 1.18, 37.24], [1.6, 6.95, 37.14], [3.29, 1.17, 36.4], [3.29, 11.0, 36.3], [3.29, 3.11, 36.33], [1.6, 7.03, 35.14], [1.6, 9.04, 35.3], [1.6, 5.0, 35.06], [3.3, 9.9, 34.37], [3.3, 3.83, 34.3], [3.3, 1.21, 34.49], [3.29, 7.26, 34.34], [1.6, 1.06, 33.66], [1.6, 10.97, 33.37], [1.6, 2.89, 33.25]], "relaxed_positions_A": [[1.69, 0.98, 7.8], [1.69, 2.93, 9.52], [1.69, 0.98, 11.23], [1.69, 2.93, 14.26], [3.39, 1.96, 15.97], [0.0, 0.0, 17.69], [3.39, 1.96, 20.73], [1.69, 0.98, 22.45], [0.0, 1.96, 24.16], [1.67, 1.01, 27.22], [1.67, 2.98, 28.93], [1.68, 1.03, 30.64], [0.0, 3.91, 7.8], [3.39, 5.87, 9.52], [0.0, 3.91, 11.23], [3.39, 5.87, 14.26], [1.69, 4.89, 15.97], [1.69, 2.93, 17.69], [1.69, 4.89, 20.73], [3.39, 3.91, 22.45], [1.69, 4.89, 24.16], [3.37, 3.95, 27.22], [3.37, 5.91, 28.95], [3.37, 3.95, 30.64], [1.69, 6.85, 7.8], [1.69, 8.8, 9.52], [1.69, 6.85, 11.23], [1.69, 8.8, 14.26], [3.39, 7.83, 15.97], [0.0, 5.87, 17.69], [3.39, 7.83, 20.73], [1.69, 6.85, 22.45], [0.0, 7.83, 24.16], [1.67, 6.88, 27.24], [1.67, 8.83, 28.95], [1.67, 6.88, 30.67], [0.0, 9.78, 7.8], [3.39, 0.0, 9.52], [0.0, 9.78, 11.23], [3.39, 11.74, 14.26], [1.69, 10.76, 15.97], [1.69, 8.8, 17.69], [1.69, 10.76, 20.73], [3.39, 9.78, 22.45], [1.69, 10.76, 24.16], [3.37, 9.81, 27.23], [3.37, 0.02, 28.94], [3.37, 9.81, 30.66], [1.6, 7.01, 52.28], [1.61, 8.82, 52.64], [1.61, 5.19, 52.62], [3.3, 9.78, 51.6], [3.3, 4.21, 51.59], [3.3, 1.17, 51.48], [3.3, 7.02, 51.43], [1.6, 1.14, 50.74], [1.6, 10.83, 50.77], [1.6, 3.19, 50.74], [3.3, 7.01, 49.52], [3.3, 8.93, 49.59], [3.3, 5.1, 49.59], [1.6, 10.01, 48.72], [1.6, 4.03, 48.72], [1.6, 1.14, 48.75], [1.6, 7.02, 48.68], [3.3, 1.14, 47.78], [3.3, 10.97, 47.75], [3.3, 3.06, 47.76], [1.6, 7.02, 46.8], [1.6, 8.95, 46.78], [1.6, 5.09, 46.79], [3.3, 9.94, 45.82], [3.3, 4.09, 45.83], [3.29, 1.15, 45.81], [3.3, 7.02, 45.84], [1.6, 1.15, 44.86], [1.6, 10.95, 44.87], [1.6, 3.08, 44.87], [3.3, 7.02, 43.91], [3.3, 8.95, 43.9], [3.3, 5.09, 43.9], [1.6, 9.94, 42.94], [1.6, 4.09, 42.94], [1.6, 1.15, 42.92], [1.6, 7.02, 42.96], [3.29, 1.15, 41.97], [3.3, 10.95, 41.98], [3.3, 3.08, 41.98], [1.6, 7.02, 41.02], [1.6, 8.95, 41.01], [1.6, 5.09, 41.01], [3.3, 9.94, 40.05], [3.3, 4.09, 40.06], [3.29, 1.15, 40.04], [3.3, 7.02, 40.07], [1.6, 1.15, 39.09], [1.6, 10.95, 39.09], [1.6, 3.08, 39.1], [3.3, 7.01, 38.09], [3.3, 8.92, 38.12], [3.3, 5.1, 38.13], [1.6, 9.9, 37.17], [1.6, 4.14, 37.17], [1.6, 1.15, 37.2], [1.6, 6.99, 37.12], [3.3, 1.14, 36.35], [3.3, 10.97, 36.28], [3.3, 3.06, 36.29], [1.6, 7.01, 35.13], [1.6, 9.03, 35.16], [1.6, 4.99, 35.12], [3.3, 10.05, 34.31], [3.3, 3.92, 34.29], [3.3, 1.14, 34.44], [3.3, 7.04, 34.36], [1.6, 1.12, 33.59], [1.6, 11.03, 33.3], [1.6, 2.95, 33.29]], "largest_force_eV_per_A": 0.026}, "run_times": ["structure search with the learned potential PET-MAD and D3 (118 atoms): 278 s on 16 vCPUs (AMD EPYC).", "r²SCAN+rVV10 potentials and edges of a bulk crystal in our DFT code, 2 runs (3 to 10 atoms): 5 to 6 s each on 16 vCPUs (AMD EPYC).", "HSE06 band edges of a bulk crystal in our DFT code, 2 runs (3 to 10 atoms): 8 to 15 s each on 16 vCPUs (AMD EPYC, Intel Xeon).", "r²SCAN+rVV10 relaxation of a slab in our DFT code, 3 runs (48 to 118 atoms): 23 to 429 s each on 16 vCPUs (Intel Xeon).", "r²SCAN+rVV10 single point of a slab in our DFT code, 3 runs (48 to 118 atoms): 15 to 213 s each on 16 vCPUs (Intel Xeon)."]}